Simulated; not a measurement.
{"film": "amorphous Ga–Zn oxide (Ga:Zn = 2:1)", "defect": "one added O", "series": "Added O atoms in amorphous Ga–Zn oxide (Ga:Zn = 2:1), from site to site", "method": "Plane-wave PAW DFT in our DFT code, at the one k-point (¼, ¼, ¼) and at the film's own fixed lattice. r²SCAN found the structures, with the middle of a smooth cutoff at 330 eV in the searches and then at 540 eV. HSE06, DD-PBE0 and HISS are single points at those structures, at 510 eV. DD-PBE0 has 1/ε∞ = 0.313 of exact exchange, by the film's calculated ε∞, and HISS is a double range-separated hybrid. An even number of electrons was relaxed without spin, and then tested for a lower magnetic state in r²SCAN, but in the hybrids only at a peroxide's saddles with a narrow gap. \"HSE06, relaxed\" is no single point, but has each structure converged again in HSE06. At each charge DFT relaxed starting structures about the site. Where a first round of those gave a form of the wanted sort, with an even number of electrons, a learned potential proposed more. The lowest form of that sort was taken, which needn't be the lowest in the cell. Where hops were searched, it then settled, step by step, into any lower minimum that it reaches with its charge kept, either over less than 0.2 eV or, if that minimum is no hop away, by a way no higher than its lowest hop. The film wasn't annealed about it. At −2 the added O is an oxide ion like the rest, and is taken to be the one that is left over when all O are matched to the perfect film's sites by the least movement. At 0 two O are bonded, as a peroxide. The first starts lay within about 3.5 Å of the chosen O, and were followed wherever they relaxed to. The charge −1, which has one hole within 4.2 Å of the added O, was searched from their forms. A single hole counts as trapped if two atoms have at least 0.45 of its spin in r²SCAN, by Hirshfeld's moments. r²SCAN tends to spread a hole, and to distort the film too little about it. It may find none where a hybrid would, and the hybrids' single points may bind one too weakly. That, or a missed form, would make the correlation energy U too low. So a hole was also relaxed in HSE06 directly, with the metals pushed back from one O near the defect, and the spin set there. It began from r²SCAN's lowest minimum, or from the form with no hole, and r²SCAN's starts may include its result. In \"HSE06, relaxed\", levels and comparisons between sites take the lower of the two forms, unless that hole went over 4.2 Å away. Where it's over 0.1 eV the lower, those comparisons leave out the other methods' values that involve this charge, as a film's means always do. They leave out those values in every method where HSE06's hole didn't stay at the defect, and r²SCAN's lies over 0.2 eV above one that spread or went elsewhere. A hop moves the defect by over 1.5 Å, or changes which anions are bonded to each other. It keeps its charge all the way, and in r²SCAN has a barrier back of at least 0.15 eV. Ways on which the charge leaves for a band weren't aimed at, and don't count. An oxide ion often moves by pushing on the next, so any O within 3 Å of it may make that move. But where the spare's own place moves no more than 1.5 Å, it's called a rearrangement, and isn't ranked among the ion's hops. A peroxide's paths were searched without spin, so a lower one on which its two holes part would be missed. A hop's barrier is r²SCAN's highest saddle over the start, with no zero-point energy or correction for images. Where it has several, those within 0.1 eV of that one were tested too, and some lower ones, as where its prefactor is large. So was every saddle at which a peroxide's bond is over 1.6 Å long, or shared with a third O, as the hybrids raise those. Its rate adds the waiting time over any of them that lengthens the wait by a quarter or more in some method. An untested one may still be the slowest. A rate is along that one way, and counts no time in any minimum but the start. A hop's end may fall further. A single hop may be undone, so these aren't the activation energies of diffusion. Climbing-image nudged elastic bands (NEBs) ran towards the likeliest neighbouring minima. A saddle was sought at each hump, and any that converged was relaxed down both sides, until saddles, or NEBs with no hump, joined the two ends, or a few rounds had run. The lowest hops found are given, with each sort of end in turn. Rates are from harmonic transition-state theory with quantum modes and no thermal expansion, times Skodje and Truhlar's tunnelling factor for a parabolic barrier. A prefactor is one saddle's rate divided by exp(−barrier/kT), so it includes the zero-point energy, which the barrier leaves out. Every method's rate has r²SCAN's prefactor, in which any other mode within 15 cm⁻¹ of zero counts as 15. The modes are the whole cell's, at the lower cutoff. Structures and charges are r²SCAN's. A way that was still unjoined after a few rounds of NEBs was dropped, unless those put it under every joined hop, in which case more were run. In, Ga and Zn count as bonded to O, F or N within 2.65, 2.35 and 2.5 Å, and to Cl within 0.35 more. Two anions are bonded within 2.1 Å, or 2.3 with Cl. A metal's count of O leaves out an added O₂. Its bond to O is broken or made if it passes that length by 0.15 Å on both sides.", "film's_making": "The film is modelled by 8 cubic, periodic and stoichiometric cells of 168 atoms, with no surface and no hydrogen of their own. A learned potential cooled each from a melt, at 10 K/ps from 1,900 to 700 K, at no pressure. r²SCAN relaxed the cells to zero pressure, though a cube keeps a shear stress of about 1 GPa, and aged them: it put a vacancy (neutral, and +2) or a proton at each O, or a hydride beside each metal atom, relaxed, undid that and relaxed again, and kept any form that was over 0.04 eV lower with no O–O or metal–metal bond. A wider search can still find lower ones. A sputtered or ALD film isn't made so, and its structure may differ.", "known_errors": "At 14 sites of seven such defects in two compositions, r²SCAN's search was repeated with about twice the starts and paths. Two, of F and Cl in an O's place, found lower starts and hadn't ended. Of the others' 14 lowest barriers, eight stayed within 0.05 eV, and six fell, by 3 to 23%, so a lower hop is often missed. Converged again in cells four times as large, in r²SCAN at the lower cutoff, 13 barriers moved by 0.06 eV (root mean square; 4% of their mean), and one of them by about 20%. Another, which moves 26 atoms, didn't converge there. At the same structures, 94 r²SCAN barriers, none of them O₂'s, differed in VASP by 0.05 eV (root mean square; 4% of their mean), and the oxide ion's by 9%. Against the RPA at the same structures, 131 barriers of F, Cl, N₂ and the oxide ion differed by 8% in r²SCAN, 4% in HSE06, 5% in DD-PBE0 and 14% in HISS (root mean squares, over their mean of 1.3 eV). But 31 of a peroxide were on average 5% under the RPA's in r²SCAN, and 28% over it in HSE06, 33% in DD-PBE0 and 55% in HISS. These defects' prefactors weren't tested, and nor was the harmonic approximation.", "lab_check": "We know of no measured barrier or rate that is surely this defect's, so these values are unchecked.", "cell": {"atoms": "Ga48 Zn24 O96", "side_Å": 12.8, "film's_density_g/cm³": 5.08}, "site": "cell 4, site 104, an O that was chosen at random, apart from its cell's others", "charges": [{"charge": "−2", "start": {"it_is": "an oxide ion", "its_anions": [{"atom": "O", "its_metals_(and_how_many_O_each_has)": "Ga at 1.83 Å (4 O), Zn at 1.96 Å (4 O), Ga at 2.00 Å (5 O)", "Bader_charge_e": -1.32}]}, "other_charges'_lowest_forms,_with_electrons_at_the_conduction_edge": {"0": {"away_Å": 6.7, "over_this_start,_with_that_move_but_no_barrier_eV": {"r²SCAN": 2.98, "HSE06": 3.55, "DD-PBE0": 4.76, "HISS": 4.6, "HSE06, relaxed": 3.6}}, "−1": {"away_Å": 1.3, "over_this_start,_with_that_move_but_no_barrier_eV": {"r²SCAN": 1.95, "HSE06": 2.41, "DD-PBE0": 3.05, "HISS": 3.02, "HSE06, relaxed": 2.43}}}, "search": "43 relaxations at neighbouring places, 40 NEBs and 36 saddles, some of which may be the same", "hops": [{"hop": "the spare oxide ion moves on", "the_spare's_place_moves,_whichever_O_takes_it,_by_Å": 1.77, "saddles_on_the_way": 5, "film's_change": {"furthest_move": "O by 1.77 Å", "move_over_0.5_Å": "10 O, 3 Ga and 4 Zn", "bonds_broken": "3 Ga–O and 3 Zn–O", "bonds_made": "5 Ga–O and 3 Zn–O"}, "saddle": {"its_unstable_mode_moves_most": "O", "moving_O's_metals": "Ga at 1.79 Å (4 O), Zn at 1.94 Å (4 O), Zn at 2.08 Å (5 O)", "atoms_within_3.5_Å_of_the_moving_O_xyz": "O 0.00 0.00 0.00; Ga 1.25 -1.26 -0.15; Zn -1.27 0.73 1.27; Zn 0.24 0.88 -1.87; O -0.73 -0.88 -2.34; O -0.74 2.46 0.50; Ga 1.06 2.52 0.49; O 2.65 -0.62 0.85; O 1.86 1.91 -1.03; Ga -2.26 -1.07 -1.41; O -2.67 -1.18 0.43; O 0.90 -3.00 0.23; O 1.81 -1.71 -1.98; O 1.56 1.98 2.19", "imaginary_wavenumber_cm⁻¹": 49}, "end": {"it_is": "an oxide ion", "its_anions": [{"atom": "O", "its_metals_(and_how_many_O_each_has)": "Ga at 1.79 Å (4 O), Zn at 1.95 Å (4 O), Ga at 1.96 Å (5 O)", "Bader_charge_e": -1.31}]}, "end_over_the_start_eV": {"r²SCAN": 0.3, "HSE06": 0.4, "DD-PBE0": 0.52, "HISS": 0.69, "HSE06, relaxed": 0.4}, "barrier_eV": {"r²SCAN": 0.64, "HSE06": 0.71, "DD-PBE0": 0.75, "HSE06, relaxed": 0.71}, "barrier's_range_across_methods": {"eV": 0.18, "percent_of_their_mean": 25}, "zero-point_change_eV": -0.04, "other_saddles_that_slow_it": [{"over_r²SCAN's_highest_eV": {"r²SCAN": -0.07, "HSE06": -0.02, "DD-PBE0": 0.04, "HISS": 0.15}, "imaginary_wavenumber_cm⁻¹": 57, "zero-point_change_eV": -0.07, "prefactor_THz": {"100 °C": 52.0, "250 °C": 36.0, "400 °C": 31.0}}, {"over_r²SCAN's_highest_eV": {"r²SCAN": -0.07, "HSE06": -0.05, "DD-PBE0": -0.03, "HISS": 0.02}, "imaginary_wavenumber_cm⁻¹": 62, "zero-point_change_eV": -0.06, "prefactor_THz": {"100 °C": 170.0, "250 °C": 140.0, "400 °C": 130.0}}], "rates": {"100 °C": {"prefactor_THz": 85.0, "log10_of_the_rate_per_second": {"r²SCAN": 5.2, "HSE06": 4.1, "DD-PBE0": 2.9, "HISS": 0.6, "HSE06, relaxed": 4.0}, "range_in_decades": 4.6}, "250 °C": {"prefactor_THz": 78.0, "log10_of_the_rate_per_second": {"r²SCAN": 7.6, "HSE06": 6.7, "DD-PBE0": 5.8, "HISS": 4.2, "HSE06, relaxed": 6.6}, "range_in_decades": 3.4}, "400 °C": {"prefactor_THz": 76.0, "log10_of_the_rate_per_second": {"r²SCAN": 8.8, "HSE06": 8.1, "DD-PBE0": 7.4, "HISS": 6.2, "HSE06, relaxed": 8.1}, "range_in_decades": 2.6}}, "notes": ["Its rates count the other saddles given too, while the barrier and the prefactor beside them are those of r²SCAN's highest alone. A height over it is from single points at both saddles, as the search left them, with spin tested only at a narrow gap. Relaxed HSE06 takes HSE06's.", "Much of the cell rearranges on the way, so its barrier and prefactor may depend strongly on the cell's size."]}, {"hop": "the spare oxide ion moves on", "the_spare's_place_moves,_whichever_O_takes_it,_by_Å": 6.41, "saddles_on_the_way": 3, "film's_change": {"furthest_move": "O by 1.64 Å", "move_over_0.5_Å": "5 O, 2 Ga and 2 Zn", "bonds_broken": "2 Ga–O and 3 Zn–O", "bonds_made": "3 Ga–O and 4 Zn–O"}, "saddle": {"its_unstable_mode_moves_most": "O", "moving_O's_metals": "Ga at 1.82 Å (5 O), Zn at 1.82 Å (4 O)", "atoms_within_3.5_Å_of_the_moving_O_xyz": "O 0.00 0.00 0.00; Ga -1.20 0.48 1.28; Zn 1.20 -0.75 -1.15; O -2.62 0.14 -0.13; Ga -2.12 -1.09 -1.33; O 2.36 0.82 1.45; Zn 1.76 2.28 0.29; O 0.76 0.26 -2.80; O -1.85 2.23 1.26; O -0.25 0.96 3.00; O -1.98 -0.95 2.32; O -1.55 1.93 -2.03; Ga 0.23 2.02 -2.48", "imaginary_wavenumber_cm⁻¹": 153}, "end": {"it_is": "an oxide ion", "its_anions": [{"atom": "O", "its_metals_(and_how_many_O_each_has)": "Ga at 1.82 Å (4 O), Ga at 1.92 Å (5 O), Ga at 2.13 Å (5 O)", "Bader_charge_e": -1.32}]}, "end_over_the_start_eV": {"r²SCAN": 0.05, "HSE06": 0.05, "DD-PBE0": 0.05, "HISS": 0.04, "HSE06, relaxed": 0.05}, "barrier_eV": {"r²SCAN": 0.64, "HSE06": 0.68, "DD-PBE0": 0.69, "HISS": 0.71, "HSE06, relaxed": 0.68}, "barrier's_range_across_methods": {"eV": 0.07, "percent_of_their_mean": 10}, "zero-point_change_eV": -0.02, "rates": {"100 °C": {"prefactor_THz": 25.0, "log10_of_the_rate_per_second": {"r²SCAN": 4.7, "HSE06": 4.2, "DD-PBE0": 4.0, "HISS": 3.9, "HSE06, relaxed": 4.2}, "range_in_decades": 0.9}, "250 °C": {"prefactor_THz": 25.0, "log10_of_the_rate_per_second": {"r²SCAN": 7.2, "HSE06": 6.9, "DD-PBE0": 6.7, "HISS": 6.6, "HSE06, relaxed": 6.8}, "range_in_decades": 0.6}, "400 °C": {"prefactor_THz": 25.0, "log10_of_the_rate_per_second": {"r²SCAN": 8.6, "HSE06": 8.3, "DD-PBE0": 8.2, "HISS": 8.1, "HSE06, relaxed": 8.3}, "range_in_decades": 0.5}}}], "barriers_of_the_other_hops_that_were_found,_in_r²SCAN_at_the_lower_cutoff_eV": [0.76, 0.96, 1.55, 1.93, 2.33], "notes": ["While its hops were searched, it settled 0.24 eV under the first search's lowest form, in r²SCAN, and they start from there."]}, {"charge": "0", "start": {"it_is": "a peroxide ion", "bonds": ["O–O at 1.477 Å"], "its_anions": [{"atom": "O", "its_metals_(and_how_many_O_each_has)": "Ga at 1.95 Å (4 O), Zn at 2.03 Å (4 O), Ga at 2.03 Å (4 O)", "Bader_charge_e": -0.76}, {"atom": "O", "its_metals_(and_how_many_O_each_has)": "Ga at 1.99 Å (5 O), Zn at 2.22 Å (5 O)", "Bader_charge_e": -0.67}]}, "other_charges'_lowest_forms,_with_electrons_at_the_conduction_edge": {"−1": {"away_Å": 5.7, "over_this_start,_with_that_move_but_no_barrier_eV": {"r²SCAN": -1.03, "HSE06": -1.13, "DD-PBE0": -1.71, "HISS": -1.58, "HSE06, relaxed": -1.17}}, "−2": {"away_Å": 6.7, "over_this_start,_with_that_move_but_no_barrier_eV": {"r²SCAN": -2.98, "HSE06": -3.55, "DD-PBE0": -4.76, "HISS": -4.6, "HSE06, relaxed": -3.6}}}, "search": "36 relaxations at neighbouring places, 19 NEBs and 26 saddles, some of which may be the same", "hops": [{"hop": "the O–O bond passes to another pair of O", "saddles_on_the_way": 2, "film's_change": {"furthest_move": "O by 1.76 Å", "move_over_0.5_Å": "2 O", "bonds_broken": "2 Ga–O", "bonds_made": "2 Ga–O and 1 Zn–O"}, "saddle": {"its_unstable_mode_moves_most": "O", "bonds": ["O–O at 1.805 Å", "O–O at 2.007 Å"], "its_anions": [{"atom": "O", "its_metals_(and_how_many_O_each_has)": "Ga at 1.89 Å (4 O), Ga at 2.09 Å (5 O), Zn at 2.41 Å (5 O), Zn at 2.45 Å (5 O)", "Bader_charge_e": -0.99}, {"atom": "O", "its_metals_(and_how_many_O_each_has)": "Ga at 1.84 Å (5 O), Zn at 1.96 Å (4 O), Ga at 2.00 Å (5 O)", "Bader_charge_e": -1.14}, {"atom": "O", "its_metals_(and_how_many_O_each_has)": "Ga at 1.89 Å (5 O), Zn at 1.95 Å (5 O)", "Bader_charge_e": -0.67}], "moving_O's_metals": "Ga at 1.89 Å (5 O), Zn at 1.95 Å (5 O)", "atoms_within_3.5_Å_of_the_moving_O_xyz": "O 0.00 0.00 0.00; O -0.08 -1.80 0.06; Ga -0.26 -0.62 1.77; Zn -0.28 -0.34 -1.90; O 0.09 1.99 0.25; O 1.62 -0.68 2.00; O -1.25 0.81 2.45; O -0.99 1.47 -2.32; Ga -1.89 -2.24 -0.28; O -1.95 -1.40 -1.91; O 1.48 -1.07 -2.53; Ga -1.29 2.75 -0.99; Ga 2.75 -1.65 0.75; Zn -0.80 2.61 1.88; Ga 1.58 2.91 -0.35; Zn 2.81 0.26 -1.79; O -0.97 -2.02 2.65", "imaginary_wavenumber_cm⁻¹": 308}, "end": {"it_is": "a peroxide ion", "bonds": ["O–O at 1.448 Å"], "its_anions": [{"atom": "O", "its_metals_(and_how_many_O_each_has)": "Ga at 1.90 Å (5 O), Zn at 2.04 Å (4 O), Ga at 2.17 Å (5 O)", "Bader_charge_e": -0.76}, {"atom": "O", "its_metals_(and_how_many_O_each_has)": "Zn at 2.02 Å (5 O), Ga at 2.03 Å (5 O)", "Bader_charge_e": -0.67}]}, "end_over_the_start_eV": {"r²SCAN": -0.3, "HSE06": -0.3, "DD-PBE0": -0.3, "HISS": -0.29, "HSE06, relaxed": -0.31}, "barrier_eV": {"r²SCAN": 0.77, "HSE06": 1.1, "DD-PBE0": 1.22, "HSE06, relaxed": 1.11}, "barrier's_range_across_methods": {"eV": 0.61, "percent_of_their_mean": 55}, "zero-point_change_eV": -0.04, "rates": {"100 °C": {"prefactor_THz": 8.7, "log10_of_the_rate_per_second": {"r²SCAN": 2.5, "HSE06": -2.0, "DD-PBE0": -3.6, "HISS": -5.7, "HSE06, relaxed": -2.0}, "range_in_decades": 8.2}, "250 °C": {"prefactor_THz": 7.3, "log10_of_the_rate_per_second": {"r²SCAN": 5.4, "HSE06": 2.2, "DD-PBE0": 1.1, "HISS": -0.4, "HSE06, relaxed": 2.2}, "range_in_decades": 5.9}, "400 °C": {"prefactor_THz": 6.8, "log10_of_the_rate_per_second": {"r²SCAN": 7.1, "HSE06": 4.6, "DD-PBE0": 3.7, "HISS": 2.5, "HSE06, relaxed": 4.5}, "range_in_decades": 4.6}}}], "barriers_of_the_other_hops_that_were_found,_in_r²SCAN_at_the_lower_cutoff_eV": [0.83, 0.93, 0.95, 1.24, 1.45, 1.48], "notes": ["r²SCAN's search also met a minimum 0.30 eV under the start, with the defect 2.9 Å away and 2 of the atoms moved by over 0.5 Å.", "In r²SCAN, HSE06, DD-PBE0, HISS and relaxed HSE06, another charge's lowest form lies under the top of every hop that was found, so it may sooner change its charge in a film that has free electrons. Doing so in place may take more."]}], "note_on_the_runs": "A run of rough relaxations has up to four, with the time of all and the steps of the longest.", "run_times": ["rough r²SCAN relaxations of a search, in our DFT code, 21 runs (169 atoms): 320 to 1,170 s each on 4 vCPUs (AMD EPYC, AMD EPYC 9755, Intel Xeon).", "rough r²SCAN bands, with their saddles and descents, in our DFT code, 59 runs (169 atoms): 217 to 3,806 s each on 4 vCPUs (AMD EPYC, AMD EPYC 9755, Intel Xeon).", "r²SCAN saddle search and single point, in our DFT code, 3 runs (169 atoms): 269 to 848 s each on 8 vCPUs (AMD EPYC 9755, Intel Xeon).", "single points in HSE06, DD-PBE0, HISS, with the search for lower states, in our DFT code, 6 runs (169 atoms): 37 to 39 s each on one H100.", "HSE06 saddle search and single point, in our DFT code, 3 runs (169 atoms): 25 to 31 s each on one H100.", "r²SCAN relaxation and single point, in our DFT code, 3 runs (169 atoms): 184 to 563 s each on 8 vCPUs (AMD EPYC, AMD EPYC 9755, Intel Xeon).", "HSE06 relaxation and single point, in our DFT code, 3 runs (169 atoms): 20 to 21 s each on one H100.", "the whole cell's rough r²SCAN force constants, by finite differences, in our DFT code, 7 runs (169 atoms): 158 to 177 s each on one H100.", "single points in r²SCAN, HSE06, DD-PBE0, HISS, with the search for lower states, in our DFT code, 3 runs (169 atoms): 41 to 55 s each on one H100."]}